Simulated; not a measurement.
{"material": "amorphous Si₈₅Al₁₅ oxynitride with 30% N", "family": "silicate, aluminate and oxynitride glasses", "design": {"Al": 15, "Mg": 0, "Sr": 0, "La": 0, "Y": 0, "Sc": 0, "Ta": 0, "Ti": 0, "nitrogen": 30}, "nominal_atomic_percent": {"Si": 31.79, "Al": 5.61, "O": 43.82, "N": 18.78}, "method": "One small cell of this glass, which a learned potential quenched from the melt. r²SCAN in the DFT code relaxed the atoms without spin, in a cell whose volume the potential had set, and HSE06 was run on the result. A gap lies between a cell's highest filled and lowest empty levels at Γ, so tail and defect states count. The formation energy is from the elements' crystals and O₂ and N₂ molecules, with no correction. The quench is many orders of magnitude faster than any real melt's, and the glass has no hydrogen or pores, so a deposited film may be denser or lighter. This composition may crystallise, unmix or lose nitrogen when it is really melted.", "check_against_measurements": "None of these values has been checked against measurements.", "atoms_in_the_cell": {"Al": 5, "N": 15, "O": 35, "Si": 25}, "shows_crystalline_order": false, "formation_energy_ev_per_atom": -2.272, "r2scan_gap_ev": 3.494, "hse06_gap_ev": 4.461, "relaxation": {"converged": true, "steps": 4, "energy_change_ev": -0.08, "largest_force_left_ev_per_angstrom": 0.042}, "structure_from_the_learned_potential": {"cubic_cell_side_angstrom": 10.087, "positions_angstrom": {"Al": [[6.975, 5.452, 4.389], [5.444, 7.585, 3.335], [1.149, 3.551, 2.479], [7.143, 3.329, 0.729], [9.445, 0.836, 1.823]], "N": [[0.532, 4.963, 3.594], [0.377, 0.276, 0.291], [7.351, 7.002, 3.138], [3.894, 3.725, 4.898], [5.522, 2.581, 9.891], [6.937, 1.18, 4.513], [5.732, 5.1, 8.543], [6.547, 7.344, 0.45], [4.415, 8.033, 1.902], [5.831, 0.325, 1.636], [8.431, 3.726, 9.547], [5.186, 9.685, 9.46], [5.443, 7.523, 8.012], [0.842, 0.305, 7.438], [9.208, 6.062, 1.196]], "O": [[6.886, 6.034, 6.03], [8.089, 8.829, 5.027], [9.557, 8.358, 8.384], [1.988, 2.099, 6.019], [9.421, 1.845, 5.453], [6.822, 4.842, 1.563], [0.064, 6.401, 6.133], [0.187, 5.832, 8.76], [1.7, 7.867, 7.245], [3.318, 1.31, 3.794], [7.588, 3.819, 4.55], [3.606, 9.577, 7.114], [9.986, 7.531, 3.414], [3.198, 1.017, 0.522], [2.445, 8.551, 0.127], [7.52, 2.691, 6.994], [5.154, 5.894, 3.907], [1.838, 6.617, 1.758], [1.757, 9.729, 5.048], [0.015, 2.873, 7.689], [2.886, 3.479, 2.42], [4.295, 5.813, 6.373], [7.874, 2.01, 1.897], [3.902, 6.327, 0.012], [1.782, 4.57, 6.262], [0.646, 3.995, 0.853], [3.819, 3.228, 7.653], [6.193, 9.83, 6.798], [5.413, 2.619, 2.826], [2.537, 6.298, 4.6], [5.54, 8.873, 4.456], [8.606, 9.572, 2.564], [8.605, 0.968, 8.671], [1.896, 9.656, 2.388], [0.694, 1.671, 2.96]], "Si": [[1.106, 5.577, 5.128], [9.882, 9.974, 8.767], [9.696, 4.878, 10.032], [6.681, 9.694, 5.244], [2.905, 3.395, 6.259], [3.891, 5.444, 4.866], [2.03, 9.37, 6.678], [8.593, 2.594, 8.28], [7.522, 6.312, 1.504], [5.601, 8.832, 0.883], [7.862, 2.443, 5.371], [4.856, 1.025, 0.293], [0.31, 7.076, 7.664], [6.534, 1.403, 2.809], [8.55, 8.28, 3.547], [1.988, 9.977, 0.768], [5.393, 6.572, 9.457], [0.371, 6.282, 2.446], [5.063, 9.178, 7.807], [5.017, 3.594, 8.665], [0.504, 1.763, 6.61], [3.904, 2.794, 3.44], [5.7, 6.129, 7.08], [1.899, 0.547, 3.665], [3.101, 7.349, 1.037]]}}, "structure_relaxed_by_dft": {"cubic_cell_side_angstrom": 10.087, "positions_angstrom": {"Al": [[6.987, 5.46, 4.399], [5.42, 7.586, 3.335], [1.173, 3.558, 2.466], [7.139, 3.332, 0.725], [9.455, 0.827, 1.827]], "N": [[0.537, 4.967, 3.596], [0.376, 0.27, 0.293], [7.338, 7.01, 3.132], [3.881, 3.723, 4.884], [5.508, 2.577, 9.889], [6.944, 1.17, 4.522], [5.713, 5.103, 8.544], [6.536, 7.338, 0.453], [4.403, 8.067, 1.903], [5.836, 0.319, 1.639], [8.436, 3.721, 9.547], [5.166, 9.684, 9.463], [5.41, 7.512, 8.008], [0.85, 0.301, 7.439], [9.204, 6.05, 1.201]], "O": [[6.881, 6.039, 6.04], [8.091, 8.825, 5.033], [9.557, 8.352, 8.394], [1.996, 2.101, 6.018], [9.433, 1.857, 5.45], [6.801, 4.85, 1.526], [0.059, 6.409, 6.139], [0.203, 5.831, 8.762], [1.713, 7.864, 7.242], [3.326, 1.308, 3.781], [7.602, 3.822, 4.545], [3.609, 9.579, 7.109], [9.973, 7.541, 3.406], [3.201, 1.014, 0.548], [2.444, 8.557, 0.114], [7.538, 2.697, 6.991], [5.156, 5.896, 3.917], [1.834, 6.625, 1.765], [1.759, 9.728, 5.04], [0.032, 2.865, 7.695], [2.907, 3.502, 2.41], [4.279, 5.793, 6.378], [7.863, 2.014, 1.897], [3.887, 6.343, 0.006], [1.775, 4.57, 6.267], [0.661, 3.992, 0.839], [3.817, 3.236, 7.649], [6.208, 9.818, 6.813], [5.413, 2.609, 2.808], [2.542, 6.305, 4.602], [5.541, 8.86, 4.472], [8.588, 9.575, 2.565], [8.611, 0.959, 8.643], [1.91, 9.632, 2.389], [0.723, 1.667, 2.951]], "Si": [[1.108, 5.588, 5.136], [9.881, 9.967, 8.765], [9.704, 4.879, 10.033], [6.68, 9.679, 5.259], [2.904, 3.406, 6.255], [3.892, 5.447, 4.862], [2.034, 9.371, 6.68], [8.616, 2.593, 8.275], [7.517, 6.316, 1.5], [5.603, 8.829, 0.869], [7.868, 2.444, 5.367], [4.844, 1.019, 0.311], [0.316, 7.085, 7.674], [6.536, 1.387, 2.822], [8.538, 8.286, 3.554], [1.987, 9.972, 0.775], [5.383, 6.571, 9.461], [0.364, 6.285, 2.447], [5.059, 9.169, 7.811], [4.987, 3.608, 8.688], [0.516, 1.762, 6.612], [3.901, 2.788, 3.424], [5.685, 6.129, 7.08], [1.918, 0.534, 3.659], [3.095, 7.362, 1.043]]}}, "run_times": ["a learned potential's quench at 7 K/ps in LAMMPS, 4 melts to a run, 4 runs (396 to 401 atoms): 4,675 to 6,516 s each on 4 vCPUs (AMD EPYC).", "a learned potential's quench of 6 small cells in LAMMPS (80 atoms): 333 s on 4 vCPUs (AMD EPYC).", "r²SCAN relaxation, 6 runs (78 to 83 atoms): 15 to 70 s each on 16 vCPUs (AMD EPYC, Intel Xeon).", "r²SCAN single point, 6 runs (78 to 83 atoms): 7 to 10 s each on 16 vCPUs (AMD EPYC).", "HSE06 single point, 6 runs (78 to 83 atoms): 11 to 20 s each on 16 vCPUs (AMD EPYC)."]}